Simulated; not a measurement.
{"formula": "Au3ScO6", "space_group": "P-1", "property": "phonon spectrum", "method": {"name": "harmonic phonons by finite displacements in r²SCAN", "program": "The DFT code for the forces and phonopy 4.13 for the interpolation, with our own scripts for the force constants and sums", "known_error": "In our tests of r²SCAN on insulators without moments, the highest optical frequency at Γ, without any longitudinal shift, was typically 1.3% from the measured one (91 crystals) and the entropy at 298 K 1.2% (62), with nine in ten within about 6 and 4%, but one soft polar mode was 30% too low."}, "notes": ["The force constants are from frozen waves at 8 distinct wavevectors, on a superlattice that is at least 8 Å across.", "The LO–TO splitting is from Born charges and ε∞ found by perturbation theory with r²SCAN.", "The optical frequencies at Γ are without the shift of the longitudinal modes.", "On a superlattice under 10 Å across the displacements may be off by 5% or more, since it has few of the long waves on which they rest.", "The sums over the modes are given whether or not the crystal survives to each temperature, and leave out anharmonicity and thermal expansion.", "An instability between the calculated wavevectors could be missed, as could a weak one to a uniform strain.", "The Debye temperature is that of a Debye spectrum with the same mean frequency, and can lie far from the usual one, which rests on the sound waves.", "The dispersion's lines are in the reciprocal axes of the conventional cell, and run from Γ up to the wave that doubles the primitive cell. A point with * is interpolated, which is least sure for the lowest branches, and can make a real mode imaginary. At ζ = 0 the longitudinal modes have their shift for that direction. On a superlattice under 10 Å across, a low mode with * can be off by half or more, as one was in our test of HfVGe.", "Wavevectors q are in the reciprocal axes of the conventional cell.", "The values leave out spin–orbit coupling.", "The remaining notes are on the crystal's structure and ground state.", "In our tests on compounds of Rh, Ir, Pd, Pt or Au with oxygen or a halogen, the gap in r²SCAN was typically 30 to 50% narrower than HSE06's, which may itself be too wide."], "values": {"has_imaginary_modes": false, "highest_frequency_cm-1": 748, "optical_frequencies_at_gamma_cm-1": [103, 110, 115, 132, 138, 155, 162, 172, 221, 235, 256, 256, 270, 312, 324, 504, 546, 564, 601, 605, 623, 628, 633, 661, 669, 706, 729], "highest_longitudinal_frequency_at_gamma_cm-1": 744, "frequencies_at_zone_boundary_cm-1": {"q = (1/2, 1/2, 1/2)": [32, 57, 69, 99, 112, 116, 125, 139, 153, 186, 191, 197, 210, 248, 257, 281, 320, 334, 506, 560, 565, 594, 605, 624, 631, 636, 662, 668, 708, 730], "q = (0, 0, 1/2)": [40, 71, 84, 91, 111, 130, 145, 146, 164, 185, 186, 215, 220, 254, 256, 273, 298, 302, 513, 544, 565, 567, 582, 642, 651, 653, 671, 688, 711, 737], "q = (0, 1/2, 0)": [58, 72, 85, 88, 112, 131, 146, 148, 157, 181, 197, 221, 222, 248, 260, 270, 289, 304, 522, 529, 567, 574, 577, 646, 647, 658, 667, 696, 716, 730], "q = (0, 1/2, 1/2)": [58, 81, 86, 91, 120, 134, 142, 159, 166, 181, 201, 212, 221, 236, 244, 271, 309, 320, 503, 539, 546, 579, 581, 627, 631, 655, 667, 700, 735, 748], "q = (1/2, 1/2, 0)": [63, 76, 82, 108, 113, 132, 135, 146, 154, 188, 194, 198, 214, 256, 266, 278, 296, 306, 507, 542, 564, 577, 587, 635, 646, 651, 663, 676, 713, 738], "q = (1/2, 0, 1/2)": [67, 75, 82, 103, 112, 115, 142, 142, 146, 181, 200, 213, 216, 262, 266, 281, 284, 307, 520, 532, 553, 579, 591, 628, 644, 658, 660, 691, 718, 731], "q = (1/2, 0, 0)": [72, 79, 89, 95, 107, 111, 134, 161, 163, 200, 201, 203, 219, 233, 254, 287, 301, 309, 509, 542, 546, 578, 590, 624, 633, 655, 662, 697, 733, 744]}, "dispersion_cm-1": {"(ζ, 0, 0)": {"ζ = 0": [0, 0, 0, 104, 110, 115, 132, 140, 155, 162, 185, 221, 252, 256, 267, 273, 312, 325, 504, 546, 565, 601, 605, 627, 628, 638, 669, 697, 728, 729], "ζ = 1/4*": [37, 52, 79, 93, 106, 121, 124, 151, 167, 177, 188, 212, 237, 254, 258, 278, 311, 314, 510, 532, 567, 581, 602, 626, 631, 650, 659, 701, 726, 739], "ζ = 1/2": [72, 79, 89, 95, 107, 111, 134, 161, 163, 200, 201, 203, 219, 233, 254, 287, 301, 309, 509, 542, 546, 578, 590, 624, 633, 655, 662, 697, 733, 744]}, "(0, ζ, 0)": {"ζ = 0": [0, 0, 0, 103, 112, 115, 132, 139, 162, 164, 172, 222, 239, 256, 256, 273, 312, 340, 504, 546, 565, 605, 608, 628, 630, 646, 669, 704, 708, 729], "ζ = 1/4*": [33, 48, 81, 90, 106, 116, 135, 146, 166, 176, 192, 208, 234, 243, 266, 269, 302, 323, 509, 544, 562, 584, 597, 633, 646, 650, 669, 701, 711, 730], "ζ = 1/2": [58, 72, 85, 88, 112, 131, 146, 148, 157, 181, 197, 221, 222, 248, 260, 270, 289, 304, 522, 529, 567, 574, 577, 646, 647, 658, 667, 696, 716, 730]}, "(0, 0, ζ)": {"ζ = 0": [0, 0, 0, 103, 112, 115, 132, 143, 160, 162, 172, 221, 236, 256, 256, 275, 312, 337, 504, 546, 564, 605, 616, 624, 628, 649, 669, 690, 721, 729], "ζ = 1/4*": [21, 46, 79, 90, 108, 117, 144, 153, 160, 169, 178, 212, 237, 244, 261, 273, 306, 321, 508, 546, 563, 581, 603, 635, 642, 649, 670, 690, 715, 734], "ζ = 1/2": [40, 71, 84, 91, 111, 130, 145, 146, 164, 185, 186, 215, 220, 254, 256, 273, 298, 302, 513, 544, 565, 567, 582, 642, 651, 653, 671, 688, 711, 737]}}, "density_of_states": {"bin_width_cm-1": 40, "percent_of_modes": [1, 7, 11, 9, 9, 8, 8, 6, 1, 0, 0, 0, 3, 5, 8, 5, 9, 5, 5]}, "mean_frequency_cm-1": 357, "mean_frequency_by_element_cm-1": {"Au": 157, "Sc": 253, "O": 473}, "debye_temperature_of_the_mean_frequency_K": 684, "widest_gap_cm-1": 148, "branch_groups": [{"branches": 18, "range_cm-1": [0, 345], "kinetic_energy_percent": {"Au": 47, "O": 37, "Sc": 16}}, {"branches": 12, "range_cm-1": [493, 748], "kinetic_energy_percent": {"O": 95}}], "zero_point_energy_meV_per_atom": 66.3, "vibrational_free_energy_meV_per_atom": {"50 K": 66, "100 K": 64, "200 K": 52, "298 K": 34, "600 K": -60, "1000 K": -239}, "vibrational_entropy_J_per_K_mol_atoms": {"50 K": 2.1, "100 K": 6.6, "200 K": 15.0, "298 K": 21.8, "600 K": 36.7, "1000 K": 48.8}, "isochoric_heat_capacity_J_per_K_mol_atoms": {"50 K": 4.1, "100 K": 9.2, "200 K": 15.2, "298 K": 18.9, "600 K": 23.0, "1000 K": 24.2}, "isochoric_specific_heat_at_298_K_J_per_g_K": 0.258, "mean_on_site_force_constant_N_per_m": {"Au": 471, "Sc": 199, "O": 254}, "rms_displacement_along_one_axis_at_298_K_Å": {"Au": 0.069, "Sc": 0.079, "O": 0.098}, "rms_displacement_along_one_axis_at_0_K_Å": {"Au": 0.028, "Sc": 0.043, "O": 0.058}, "rms_displacement_by_axis_at_298_K_Å": {"Au": {"a": 0.075, "b": 0.067, "c": 0.066}, "Sc": {"a": 0.09, "b": 0.074, "c": 0.074}, "O": {"a": 0.114, "b": 0.097, "c": 0.092}}}, "structure": {"cell": {"a": 4.367, "b": 5.727, "c": 5.832, "alpha": 67.9, "beta": 87.1, "gamma": 90.82}, "sites": [["Au", "1a", 0, 0, 0], ["Au", "1e", 0.5, 0.5, 0], ["Au", "1f", 0.5, 0, 0.5], ["Sc", "1g", 0, 0.5, 0.5], ["O", "2i", 0.1793, 0.1435, 0.6517], ["O", "2i", 0.2393, 0.6884, 0.154], ["O", "2i", 0.3172, 0.6549, 0.6745]], "relaxed_in": "r²SCAN", "starting_structure": "a guess, made by putting other elements into another crystal's structure, and relaxing or resizing it with learned potentials"}, "ground_state": {"method": "r²SCAN", "program": "dft", "energy_above_hull_meV_per_atom": 0, "magnetic_order": "none"}, "notes_on_the_results": {"notes": ["The zone's boundary is listed only where a wave doubles the cell. The softest mode there has 85% of its kinetic energy on Au and 13% on O."]}, "run_times": {"this_property": ["r²SCAN single point, 43 runs (10 atoms, 192 k-points): 16 to 31 s each on 4 vCPUs (AMD EPYC), summing to 18 min.", "r²SCAN single point, 111 runs (20 atoms, 96 k-points): 12 to 22 s each on 16 vCPUs, summing to 30 min.", "r²SCAN DFPT permittivity and Born charges with their ground state (10 atoms, 180 k-points, further k-points of its own for the field's response): 34 s on 16 vCPUs (AMD EPYC).", "phonopy, phonon spectrum and thermal properties from given force constants (10 atoms): 4 s on 4 vCPUs (AMD EPYC).", "phonopy, phonon density of states from given force constants (10 atoms): 3 s on 4 vCPUs (AMD EPYC).", "phonopy, phonon dispersion from given force constants (10 atoms): 1 s on 4 vCPUs (AMD EPYC).", "Together these used 9.2 vCPU-hours."]}}